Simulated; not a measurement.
{"material": "Fddd RuAl₂(111) on P-4m2 HgCdTe₂(100) [zincblende (110)]", "family": "junctions of semiconductors and insulators", "design": {"substrate": "HgCdTe2", "film": "RuAl2", "fit": 1}, "method": "One abrupt interface between two stoichiometric slabs in vacuum, at 0 K, with the film strained to the substrate. Indices are on the axes of each space group's standard setting. Each crystal was relaxed beforehand in r²SCAN+rVV10 in VASP. The learned potential PET-MAD ranked its faces and endings, and with D3 chose the arrangement, and but for magnetic metals and some other magnets set the film's thinning and inner displacements and each slab's far face, which DFT holds as they are. r²SCAN+rVV10 in our DFT code (PAW, 480 eV, dipole correction) relaxed up to 6 Å on each side of the interface, and the same atoms of each slab alone, for up to three pairs of endings. The values are those of the pair with the highest work of separation less the cost of its two cuts, which is the potential's less what the bare slabs gain in DFT. Band edges are those of the unstrained bulk crystals in HSE06, plus any spin–orbit shift from r²SCAN in VASP, lined up by the atoms' potentials in each slab's middle, and followed to the interface along any field there.", "check_against_measurements": {"summary": "The valence offsets were compared with published measurements on 103 pairs, whatever face was measured, and the conduction offsets on 40, many of them derived from measured gaps. They were 0.91 and 0.93 eV off (root mean square). Half of the valence offsets were within 0.38 eV, but 19 missed by over 1 eV, and the worst by 3.9 eV. Sorted afterwards, those with a face that is said to be made neutral by a partly filled plane, or with a warning of a field, did no better than predicting no change, and those with a gap of over 6 eV were about 1.2 eV off. The work and the dipole are unchecked. About a fifth of the library was added after this comparison: most of its magnets, ordered alloys and semimetals, every crystal of over 24 atoms, and those with Pr, Nd or a noble gas.", "properties": {"valence offset": {"bar": "missed, with a mean error in a change of 0.92 eV, against a bar of 0.35 and 1.76 for predicting no change", "least_change_taken_as_resolved": "0.95 eV"}, "conduction offset": {"bar": "missed, with a mean error in a change of 0.70 eV, against a bar of 0.35 and 1.42 for predicting no change", "least_change_taken_as_resolved": "0.95 eV"}}}, "warnings": ["Spin–orbit coupling may close or invert HgCdTe₂'s gap, which these edges don't allow for, so they may be out by a few tenths of an eV.", "Under this face, HgCdTe₂'s ordered cell has planes with unlike shares of Hg and Cd, where a random alloy's are alike. So its bare levels and the values belong to this ordering and ending, and needn't be the alloy's.", "HgCdTe₂ is a small ordered cell, which stands for a crystal whose mixed atoms are usually disordered. Its gap and band edges may differ from a random one's by a few tenths of an eV.", "Nothing tests how far the two crystals would react in time, or whether this interface could be grown. Other faces, endings or oxygen contents can give very different values."], "caution": "Some of these results are doubtful; see the notes after them.", "substrate": {"formula": "HgCdTe2", "space_group": "P-4m2", "lattice_lengths_A": [4.609, 4.609, 6.555], "face": "(100)", "cells_in_the_ending": 1, "outer_planes_before_relaxing": "HgTe, CdTe at 2.3 Å", "on_the_relaxed_bare_face": "each element's outermost atom lies at a depth of 0.0 Å for Te, 0.8 Å for Hg and 2.4 Å for Cd", "hse06_gap_eV": 0.43, "r2scan_rvv10_gap_without_spin_orbit_coupling_eV": 0.29, "spin_orbit_coupling_included": true, "bare_ionisation_energy_eV": 5.21, "bare_electron_affinity_eV": 4.77}, "film": {"formula": "RuAl2", "space_group": "Fddd", "lattice_lengths_A": [4.699, 7.963, 8.772], "face": "(111)", "cells_in_the_ending": 1, "outer_planes_before_relaxing": "Al, RuAl at 1.1 Å, RuAl at 2.3 Å", "on_the_relaxed_bare_face": "each element's outermost atom lies at a depth of 0.0 Å for Al and 1.1 Å for Ru", "note": "The lattice lengths are the unstrained crystal's, and the bare levels the strained film's.", "hse06_gap_eV": 0.59, "r2scan_rvv10_gap_without_spin_orbit_coupling_eV": 0.18, "spin_orbit_coupling_included": true, "bare_ionisation_energy_eV": 4.07, "bare_electron_affinity_eV": 3.48}, "fit": "4 cells of RuAl₂(111) on 3 of HgCdTe₂(100), with [1-10] along [010], in 90.6 Å² and 204 atoms; the film is strained by +1.8% and −0.4% in the plane and −0.4% along its normal", "values": {"valence_offset_eV": 0.99, "conduction_offset_eV": 1.15, "work_of_separation_J_per_m2": 1.38, "shortest_distance_across_A": 2.49, "interface_dipole_eV": -0.15, "alignment": "a broken gap (type III), with the lower conduction edge in HgCdTe₂ and the higher valence edge in RuAl₂"}, "standard_errors": {"valence_offset_eV": 0.2, "conduction_offset_eV": 0.2, "interface_dipole_eV": 0.2}, "definitions": {"valence_offset_eV": "The film's valence edge less the substrate's.", "conduction_offset_eV": "The film's conduction edge less the substrate's.", "work_of_separation_J_per_m2": "The energy to part the interface into two relaxed slabs, with the film still strained.", "shortest_distance_across_A": "The shortest distance between an atom of the substrate and one of the film.", "interface_dipole_eV": "How far joining raises the film's levels against the substrate's, from where a common vacuum level puts them.", "standard_errors": "Rough allowances for tied endings, a field in a slab, charge in r²SCAN's bands or a semimetal's gap on the k-mesh. They aren't statistical, and leave out the method's own error."}, "search": ["the learned potential PET-MAD, with D3's dispersion, relaxed 32 placings of 2 pairs of endings, and has a work of separation of 1.42 J/m² for this one", "HgCdTe₂ ends, before relaxing and in one cell of its face, in HgTe, CdTe at 2.3 Å", "RuAl₂ ends, before relaxing and in one cell of its face, in Al, RuAl at 1.1 Å, RuAl at 2.3 Å", "HgCdTe₂'s indices are on its ordered cell's axes, and its (100) is the (110) face of its parent zincblende"], "other_endings": ["in the same DFT with HgCdTe₂ ending in CdTe, HgTe at 2.3 Å, which ranks 0.13 J/m² behind: valence offset +0.88 eV, conduction offset +1.04 eV, dipole −0.14 eV and work of separation 1.25 J/m², with a bare ionisation energy of 5.10 eV for HgCdTe₂ and Al–Te nearest across (its joined cell's furthest atom, of Cd, moved 2.18 Å; less sure, for charge in r²SCAN's own bands, states deep in a bare slab's gap and a rearranged joined cell)"], "bonding": "shortest distance across 2.49 Å (Al–Hg, the film's atom first); contacts within 1.17 times their covalent radii and 0.7 Å of both atoms' shortest: Al–Hg 3.3 per nm² at 2.49–2.91 Å, Al–Te 5.5 per nm² at 2.63–2.94 Å, Ru–Hg 2.2 per nm² at 2.66–2.70 Å, Ru–Te 2.2 per nm² at 2.92–2.98 Å", "structure": {"cell_A": [[4.609, 0.0, 0.0], [0.0, 19.666, 0.0], [0.0, 0.0, 57.6]], "symbols": "Cd Te Hg Te Cd Te Hg Te Cd Te Hg Te Cd Te Hg Te Cd Te Hg Te Cd Te Hg Te Cd Te Hg Te Cd Te Hg Te Cd Te Hg Te Cd Te Hg Te Cd Te Hg Te Cd Te Hg Te Cd Te Hg Te Cd Te Hg Te Cd Te Hg Te Al Al Ru Ru Al Al Al Al Ru Ru Al Al Al Al Ru Ru Al Al Al Al Ru Ru Al Al Al Al Ru Ru Al Al Al Al Ru Ru Al Al Al Al Ru Ru Al Al Al Al Ru Ru Al Al Al Al Ru Ru Al Al Al Al Ru Ru Al Al Al Al Ru Ru Al Al Al Al Ru Ru Al Al Al Al Ru Ru Al Al Al Al Ru Ru Al Al Al Al Ru Ru Al Al Al Al Ru Ru Al Al Al Al Ru Ru Al Al Al Al Ru Ru Al Al Al Al Ru Ru Al Al Al Al Ru Ru Al Al Al Al Ru Ru Al Al Al Al Ru Ru Al Al Al Al Ru Ru Al Al Al Al Ru Ru Al Al", "substrate_atoms": 60, "positions_from_the_learned_potential_A": [[2.31, 2.85, 7.52], [0.0, 1.51, 6.7], [0.0, 0.12, 9.12], [2.31, 4.98, 9.29], [2.3, 3.28, 11.54], [0.0, 1.65, 11.54], [0.0, 0.0, 13.85], [2.3, 4.91, 13.85], [2.3, 3.28, 16.15], [0.0, 1.65, 16.15], [0.0, 0.0, 18.45], [2.3, 4.91, 18.45], [2.3, 3.28, 20.76], [0.0, 1.65, 20.76], [0.0, 0.0, 23.06], [2.3, 4.91, 23.06], [1.82, 3.45, 25.36], [4.15, 1.85, 25.16], [0.49, 0.54, 27.39], [1.96, 4.77, 27.9], [2.31, 9.4, 7.52], [0.0, 8.07, 6.7], [0.0, 6.68, 9.12], [2.31, 11.53, 9.29], [2.3, 9.83, 11.54], [0.0, 8.2, 11.54], [0.0, 6.56, 13.85], [2.3, 11.46, 13.85], [2.3, 9.83, 16.15], [0.0, 8.2, 16.15], [0.0, 6.56, 18.45], [2.3, 11.46, 18.45], [2.3, 9.83, 20.76], [0.0, 8.2, 20.76], [0.0, 6.56, 23.06], [2.3, 11.46, 23.06], [2.19, 9.74, 25.28], [4.51, 8.08, 25.47], [0.56, 8.08, 28.21], [2.52, 11.4, 27.54], [2.31, 15.96, 7.52], [0.0, 14.62, 6.7], [0.0, 13.23, 9.12], [2.31, 18.09, 9.29], [2.3, 16.39, 11.54], [0.0, 14.76, 11.54], [0.0, 13.11, 13.85], [2.3, 18.02, 13.85], [2.3, 16.39, 16.15], [0.0, 14.76, 16.15], [0.0, 13.11, 18.45], [2.3, 18.02, 18.45], [2.3, 16.39, 20.76], [0.0, 14.76, 20.76], [0.0, 13.11, 23.06], [2.3, 18.02, 23.06], [2.56, 16.44, 25.4], [0.24, 14.77, 25.43], [4.61, 13.61, 27.99], [2.6, 17.09, 28.37], [1.52, 11.45, 50.9], [2.84, 14.27, 50.25], [3.79, 11.88, 49.85], [1.51, 9.93, 48.88], [1.5, 12.57, 48.65], [3.78, 10.47, 47.77], [3.82, 13.07, 47.44], [1.5, 11.07, 46.51], [1.47, 13.66, 46.2], [3.74, 11.65, 45.3], [3.71, 14.23, 45.02], [1.4, 12.21, 44.09], [2.59, 9.9, 43.77], [3.73, 12.81, 42.84], [0.24, 10.47, 42.56], [1.38, 13.37, 41.64], [2.5, 11.04, 41.36], [3.64, 13.94, 40.43], [0.22, 11.63, 40.11], [2.51, 9.62, 39.18], [2.48, 12.2, 38.9], [0.16, 10.18, 37.98], [0.13, 12.77, 37.7], [2.43, 10.75, 36.77], [2.46, 13.35, 36.45], [0.15, 11.34, 35.52], [0.11, 13.92, 35.24], [2.41, 11.91, 34.35], [3.52, 9.57, 34.0], [0.05, 12.54, 33.1], [1.25, 10.24, 32.77], [2.38, 13.02, 31.78], [3.53, 10.76, 31.67], [0.1, 13.75, 30.69], [1.05, 11.34, 30.2], [2.33, 14.47, 29.57], [2.68, 6.53, 50.9], [4.0, 9.36, 50.25], [0.34, 6.97, 49.85], [2.66, 5.01, 48.88], [2.65, 7.66, 48.65], [0.32, 5.55, 47.77], [0.36, 8.16, 47.44], [2.65, 6.15, 46.51], [2.62, 8.74, 46.2], [0.29, 6.73, 45.3], [0.26, 9.32, 45.02], [2.55, 7.29, 44.09], [3.74, 4.98, 43.77], [0.27, 7.89, 42.84], [1.39, 5.56, 42.56], [2.53, 8.45, 41.64], [3.65, 6.13, 41.36], [0.18, 9.02, 40.43], [1.37, 6.71, 40.11], [3.67, 4.7, 39.18], [3.63, 7.28, 38.9], [1.31, 5.26, 37.98], [1.28, 7.85, 37.7], [3.58, 5.83, 36.77], [3.61, 8.44, 36.45], [1.3, 6.42, 35.52], [1.27, 9.01, 35.24], [3.54, 6.99, 34.34], [0.05, 4.66, 34.02], [1.19, 7.62, 33.09], [2.37, 5.28, 32.79], [3.52, 8.16, 31.75], [0.03, 5.82, 31.65], [1.21, 8.78, 30.68], [2.14, 6.42, 30.37], [3.28, 9.68, 29.47], [3.83, 1.62, 50.9], [0.54, 4.44, 50.25], [1.49, 2.05, 49.85], [3.81, 0.09, 48.88], [3.8, 2.74, 48.65], [1.47, 0.64, 47.77], [1.52, 3.24, 47.44], [3.8, 1.24, 46.51], [3.77, 3.83, 46.2], [1.44, 1.81, 45.3], [1.41, 4.4, 45.02], [3.7, 2.38, 44.09], [0.28, 0.07, 43.77], [1.43, 2.97, 42.84], [2.55, 0.64, 42.56], [3.68, 3.54, 41.64], [0.19, 1.21, 41.36], [1.34, 4.1, 40.43], [2.53, 1.79, 40.11], [0.21, 19.45, 39.18], [0.18, 2.37, 38.9], [2.46, 0.35, 37.98], [2.43, 2.93, 37.7], [0.12, 0.91, 36.77], [0.16, 3.52, 36.45], [2.45, 1.51, 35.52], [2.42, 4.09, 35.24], [0.09, 2.08, 34.33], [1.2, 19.41, 34.04], [2.34, 2.67, 33.09], [3.52, 0.35, 32.81], [0.06, 3.18, 31.82], [1.18, 0.85, 31.66], [2.39, 3.85, 30.68], [3.31, 1.43, 30.37], [4.55, 4.5, 29.58], [0.37, 16.37, 50.9], [1.69, 19.19, 50.25], [2.64, 16.8, 49.85], [0.35, 14.84, 48.88], [0.35, 17.49, 48.65], [2.63, 15.39, 47.77], [2.67, 17.99, 47.44], [0.34, 15.99, 46.51], [0.32, 18.58, 46.2], [2.59, 16.56, 45.3], [2.56, 19.15, 45.02], [0.25, 17.13, 44.09], [1.44, 14.82, 43.77], [2.58, 17.72, 42.84], [3.7, 15.39, 42.56], [0.22, 18.29, 41.64], [1.34, 15.96, 41.36], [2.49, 18.85, 40.43], [3.68, 16.54, 40.11], [1.36, 14.53, 39.18], [1.33, 17.11, 38.9], [3.62, 15.1, 37.98], [3.58, 17.68, 37.7], [1.27, 15.66, 36.77], [1.31, 18.27, 36.45], [3.6, 16.26, 35.52], [3.57, 18.84, 35.24], [1.24, 16.83, 34.37], [2.36, 14.47, 34.02], [3.5, 17.43, 33.13], [0.09, 15.13, 32.83], [1.21, 17.94, 31.89], [2.38, 15.65, 31.75], [3.51, 18.53, 30.7], [4.59, 16.22, 30.34], [1.1, 19.14, 29.55]], "relaxed_positions_A": [[2.31, 2.85, 7.52], [0.0, 1.51, 6.7], [0.0, 0.12, 9.12], [2.31, 4.98, 9.29], [2.3, 3.28, 11.54], [0.0, 1.65, 11.54], [0.0, 0.0, 13.85], [2.3, 4.91, 13.85], [2.3, 3.28, 16.15], [0.0, 1.65, 16.15], [0.0, 0.0, 18.45], [2.3, 4.91, 18.45], [2.3, 3.28, 20.76], [0.0, 1.65, 20.76], [0.0, 0.0, 23.06], [2.3, 4.91, 23.06], [1.75, 3.42, 25.37], [4.1, 1.81, 25.15], [0.56, 0.47, 27.34], [1.91, 4.74, 27.88], [2.31, 9.4, 7.52], [0.0, 8.07, 6.7], [0.0, 6.68, 9.12], [2.31, 11.53, 9.29], [2.3, 9.83, 11.54], [0.0, 8.2, 11.54], [0.0, 6.56, 13.85], [2.3, 11.46, 13.85], [2.3, 9.83, 16.15], [0.0, 8.2, 16.15], [0.0, 6.56, 18.45], [2.3, 11.46, 18.45], [2.3, 9.83, 20.76], [0.0, 8.2, 20.76], [0.0, 6.56, 23.06], [2.3, 11.46, 23.06], [2.2, 9.67, 25.25], [4.52, 8.04, 25.44], [0.57, 8.05, 28.22], [2.53, 11.32, 27.5], [2.31, 15.96, 7.52], [0.0, 14.62, 6.7], [0.0, 13.23, 9.12], [2.31, 18.09, 9.29], [2.3, 16.39, 11.54], [0.0, 14.76, 11.54], [0.0, 13.11, 13.85], [2.3, 18.02, 13.85], [2.3, 16.39, 16.15], [0.0, 14.76, 16.15], [0.0, 13.11, 18.45], [2.3, 18.02, 18.45], [2.3, 16.39, 20.76], [0.0, 14.76, 20.76], [0.0, 13.11, 23.06], [2.3, 18.02, 23.06], [2.58, 16.39, 25.39], [0.25, 14.72, 25.43], [4.56, 13.5, 28.01], [2.64, 17.08, 28.33], [1.52, 11.5, 50.91], [2.84, 14.32, 50.25], [3.78, 11.93, 49.85], [1.5, 9.97, 48.89], [1.49, 12.62, 48.65], [3.77, 10.52, 47.77], [3.81, 13.12, 47.44], [1.49, 11.12, 46.51], [1.46, 13.71, 46.2], [3.74, 11.69, 45.3], [3.7, 14.28, 45.02], [1.39, 12.26, 44.09], [2.58, 9.95, 43.77], [3.72, 12.85, 42.84], [0.23, 10.52, 42.56], [1.37, 13.42, 41.64], [2.49, 11.09, 41.36], [3.63, 13.98, 40.43], [0.21, 11.67, 40.12], [2.51, 9.66, 39.18], [2.47, 12.25, 38.91], [0.15, 10.23, 37.98], [0.12, 12.81, 37.7], [2.42, 10.79, 36.77], [2.45, 13.4, 36.46], [0.14, 11.39, 35.52], [0.11, 13.97, 35.25], [2.4, 11.95, 34.34], [3.52, 9.61, 34.02], [0.05, 12.55, 33.1], [1.24, 10.25, 32.8], [2.4, 13.06, 31.8], [3.53, 10.78, 31.65], [0.1, 13.76, 30.7], [1.07, 11.34, 30.29], [2.32, 14.53, 29.56], [2.67, 6.58, 50.91], [3.99, 9.4, 50.25], [0.33, 7.01, 49.85], [2.65, 5.06, 48.89], [2.64, 7.7, 48.65], [0.31, 5.6, 47.77], [0.36, 8.21, 47.44], [2.64, 6.2, 46.51], [2.61, 8.79, 46.2], [0.28, 6.78, 45.3], [0.25, 9.36, 45.02], [2.54, 7.34, 44.09], [3.73, 5.03, 43.77], [0.26, 7.94, 42.84], [1.39, 5.6, 42.56], [2.52, 8.5, 41.64], [3.64, 6.17, 41.36], [0.18, 9.07, 40.43], [1.37, 6.76, 40.12], [3.66, 4.75, 39.18], [3.63, 7.33, 38.91], [1.3, 5.31, 37.98], [1.27, 7.9, 37.7], [3.57, 5.88, 36.77], [3.61, 8.48, 36.46], [1.29, 6.47, 35.52], [1.26, 9.05, 35.25], [3.54, 7.03, 34.34], [0.05, 4.7, 34.03], [1.19, 7.63, 33.09], [2.38, 5.3, 32.81], [3.53, 8.19, 31.78], [0.04, 5.85, 31.63], [1.22, 8.79, 30.69], [2.19, 6.43, 30.41], [3.29, 9.69, 29.48], [3.82, 1.67, 50.91], [0.53, 4.49, 50.25], [1.48, 2.1, 49.85], [3.8, 0.14, 48.89], [3.79, 2.79, 48.65], [1.47, 0.68, 47.77], [1.51, 3.29, 47.44], [3.79, 1.28, 46.51], [3.76, 3.87, 46.2], [1.43, 1.86, 45.3], [1.4, 4.45, 45.02], [3.7, 2.43, 44.09], [0.28, 0.12, 43.77], [1.42, 3.02, 42.84], [2.54, 0.69, 42.56], [3.67, 3.59, 41.64], [0.18, 1.26, 41.36], [1.33, 4.15, 40.43], [2.52, 1.84, 40.12], [0.2, 19.5, 39.18], [0.17, 2.41, 38.91], [2.46, 0.39, 37.98], [2.42, 2.98, 37.7], [0.11, 0.96, 36.77], [0.15, 3.57, 36.46], [2.44, 1.56, 35.52], [2.41, 4.14, 35.25], [0.09, 2.12, 34.33], [1.2, 19.45, 34.05], [2.34, 2.69, 33.09], [3.52, 0.38, 32.82], [0.06, 3.22, 31.83], [1.18, 0.88, 31.65], [2.37, 3.85, 30.69], [3.34, 1.45, 30.4], [4.51, 4.55, 29.57], [0.36, 16.42, 50.91], [1.68, 19.24, 50.25], [2.63, 16.85, 49.85], [0.35, 14.89, 48.89], [0.34, 17.54, 48.65], [2.62, 15.43, 47.77], [2.66, 18.04, 47.44], [0.34, 16.03, 46.51], [0.31, 18.62, 46.2], [2.58, 16.61, 45.3], [2.55, 19.2, 45.02], [0.24, 17.18, 44.09], [1.43, 14.86, 43.77], [2.57, 17.77, 42.84], [3.69, 15.44, 42.56], [0.22, 18.33, 41.64], [1.34, 16.01, 41.36], [2.48, 18.9, 40.43], [3.67, 16.59, 40.12], [1.35, 14.58, 39.18], [1.32, 17.16, 38.91], [3.61, 15.14, 37.98], [3.58, 17.73, 37.7], [1.27, 15.71, 36.77], [1.3, 18.32, 36.46], [3.6, 16.3, 35.52], [3.56, 18.89, 35.25], [1.24, 16.87, 34.36], [2.36, 14.51, 34.04], [3.51, 17.45, 33.14], [0.09, 15.16, 32.84], [1.21, 17.96, 31.89], [2.39, 15.68, 31.73], [3.52, 18.55, 30.69], [4.57, 16.23, 30.38], [1.15, 19.19, 29.56]], "largest_force_eV_per_A": 0.022}, "notes_on_the_results": {"warnings": ["Alone, the slab of RuAl₂ has states deep in its gap, as a face that isn't fully reconstructed does. Its bare levels, the dipole and the work may therefore be far from a real surface's, and so may the line-up where the crystals hardly bond.", "In r²SCAN's narrower gaps the two crystals' bands overlap, so charge that passes between them may make the offsets too small.", "The joined cell has rearranged, moving an atom of Hg in HgCdTe₂ by 1.7 Å, and another search could end elsewhere.", "The crystals have begun to react or mix, and the values include that. These atoms have lost at least half of their shortest bonds to their own crystal, and are bonded to the other: 1 Hg of HgCdTe₂ (from Te to Al) and 1 Te of HgCdTe₂ (from Hg to Al)."]}, "run_times": ["structure search with the learned potential PET-MAD and D3 (204 atoms): 394 s on 16 vCPUs (AMD EPYC).", "r²SCAN+rVV10 potentials and edges of a bulk crystal in our DFT code, 2 runs (4 to 6 atoms): 4 to 6 s each on 16 vCPUs (AMD EPYC).", "HSE06 band edges of a bulk crystal in our DFT code, 2 runs (4 to 6 atoms): 8 to 12 s each on 16 vCPUs (AMD EPYC, Intel Xeon).", "r²SCAN+rVV10 relaxation of a slab in our DFT code, 5 runs (60 to 204 atoms): 121 to 1,323 s each on 16 vCPUs (AMD EPYC).", "r²SCAN+rVV10 single point of a slab in our DFT code, 2 runs (204 atoms): 262 to 484 s each on 60 vCPUs (Intel Xeon).", "r²SCAN+rVV10 single point of a slab in our DFT code, 3 runs (60 to 144 atoms): 115 to 168 s each on 16 vCPUs (AMD EPYC)."]}